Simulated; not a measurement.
{"material": "amorphous Ge₃₆Si₇Sb₅Se₄₃.₂Te₈.₈", "family": "chalcogenide glasses", "design": {"Ge": 36, "As": 0, "Sb": 5, "Si": 7, "Ga": 0, "chalcogens": {"Se": 83, "Te": 17}}, "nominal_atomic_percent": {"Ge": 36, "Si": 7, "Sb": 5, "Se": 43.16, "Te": 8.84}, "method": "One small cell of this glass, which a learned potential quenched from the melt. r²SCAN-D3 in the DFT code relaxed the atoms without spin, in a cell whose volume the potential had set, and HSE06 was run on the result. A gap lies between a cell's highest filled and lowest empty levels at Γ. The gap without tail states leaves about four orbitals per hundred atoms out of each band. The formation energy is from the elements' crystals, with no correction. The quench is many orders of magnitude faster than any real melt's, and the glass has no hydrogen or pores, so a deposited film may be denser or lighter. This composition may crystallise or unmix when it is really melted. In tests r²SCAN-D3 lowered the potential's resting cells by 20 to 75 meV/atom, so the potential's structures are approximate.", "check_against_measurements": "None of these values has been checked against measurements.", "atoms_in_the_cell": {"Ge": 29, "Sb": 4, "Se": 35, "Si": 6, "Te": 7}, "shows_crystalline_order": false, "formation_energy_ev_per_atom": -0.14, "r2scan_gap_ev": 0.84, "r2scan_gap_without_tail_states_ev": 1.579, "hse06_gap_ev": 1.132, "hse06_gap_without_tail_states_ev": 1.943, "relaxation": {"converged": true, "steps": 20, "energy_change_ev": -3.313, "largest_force_left_ev_per_angstrom": 0.046}, "structure_from_the_learned_potential": {"cubic_cell_side_angstrom": 13.266, "positions_angstrom": {"Ge": [[12.007, 1.329, 12.127], [6.727, 0.533, 1.372], [12.0, 12.964, 2.429], [11.336, 0.167, 9.908], [11.921, 0.38, 7.428], [3.2, 4.84, 8.853], [8.533, 4.804, 11.504], [3.638, 6.394, 3.928], [4.517, 10.365, 1.171], [6.907, 4.551, 5.418], [0.585, 5.703, 5.788], [5.822, 1.029, 10.811], [4.851, 1.714, 7.401], [0.142, 10.13, 8.514], [1.289, 4.9, 12.95], [10.4, 9.783, 6.966], [12.362, 11.648, 4.722], [4.54, 7.638, 8.837], [0.737, 7.805, 7.27], [2.695, 7.618, 10.773], [6.75, 6.531, 1.466], [12.179, 2.376, 5.917], [9.823, 6.791, 12.56], [0.095, 10.728, 12.016], [8.668, 10.961, 1.471], [8.049, 2.935, 1.868], [13.053, 8.668, 0.279], [0.62, 13.061, 12.729], [4.324, 8.699, 4.888]], "Sb": [[8.455, 2.578, 8.317], [10.98, 9.046, 2.06], [7.083, 12.1, 7.523], [2.013, 7.304, 1.793]], "Se": [[12.148, 7.098, 11.966], [12.924, 5.519, 3.513], [8.292, 9.415, 5.705], [4.928, 12.908, 8.904], [8.732, 8.859, 11.877], [0.907, 2.024, 4.632], [10.339, 2.74, 0.612], [3.39, 4.301, 11.487], [1.037, 12.847, 1.776], [9.34, 7.241, 8.538], [6.94, 4.311, 0.125], [8.126, 12.69, 3.309], [6.567, 6.131, 10.663], [5.965, 6.582, 6.738], [5.986, 3.081, 9.2], [4.631, 13.116, 2.513], [6.191, 9.445, 9.248], [11.628, 10.962, 10.213], [2.732, 0.613, 11.801], [1.935, 3.273, 1.433], [10.776, 12.119, 0.524], [8.939, 5.881, 5.051], [2.222, 2.508, 8.505], [10.321, 2.515, 4.362], [9.804, 6.719, 1.718], [12.391, 4.37, 7.161], [6.277, 9.642, 2.839], [2.998, 8.808, 7.11], [10.376, 12.276, 6.1], [2.85, 4.909, 5.662], [5.563, 5.094, 3.207], [7.364, 1.216, 6.348], [13.221, 3.305, 11.238], [5.104, 11.532, 5.753], [1.089, 6.275, 9.252]], "Si": [[2.102, 2.528, 10.777], [11.527, 2.123, 2.472], [8.111, 7.326, 6.566], [0.217, 3.368, 2.913], [6.029, 11.768, 3.711], [7.718, 7.958, 10.044]], "Te": [[4.339, 7.694, 0.168], [2.141, 10.238, 10.361], [12.071, 8.95, 4.815], [0.853, 12.211, 6.89], [6.776, 11.721, 12.881], [2.414, 9.804, 3.205], [8.673, 0.344, 10.048]]}}, "structure_relaxed_by_dft": {"cubic_cell_side_angstrom": 13.266, "positions_angstrom": {"Ge": [[11.865, 1.499, 11.82], [6.759, 0.84, 1.216], [11.952, 12.827, 2.018], [11.6, 0.038, 9.641], [12.201, 13.176, 7.231], [3.103, 5.123, 8.087], [8.253, 4.89, 11.843], [3.399, 6.506, 4.551], [4.074, 10.056, 1.144], [6.223, 4.451, 5.971], [12.848, 5.677, 5.939], [5.329, 1.053, 10.784], [5.018, 1.921, 7.369], [0.729, 10.206, 8.837], [1.52, 4.92, 12.804], [10.861, 9.398, 6.596], [12.674, 11.69, 4.266], [4.637, 8.057, 8.982], [1.077, 8.277, 7.205], [2.81, 7.312, 10.843], [6.44, 6.47, 2.296], [12.282, 1.934, 5.817], [9.802, 6.803, 12.748], [12.791, 10.858, 12.199], [8.476, 11.055, 0.826], [7.904, 2.991, 2.19], [12.979, 8.752, 0.471], [0.471, 13.168, 12.396], [4.67, 8.711, 5.089]], "Sb": [[8.646, 2.654, 8.173], [10.66, 9.267, 1.944], [7.306, 12.237, 7.306], [1.879, 7.184, 2.428]], "Se": [[12.167, 6.943, 12.335], [12.487, 5.215, 3.54], [8.557, 9.027, 5.733], [5.095, 12.899, 8.696], [9.13, 9.019, 11.857], [0.945, 1.808, 4.464], [9.976, 2.888, 0.87], [3.628, 4.009, 11.654], [1.046, 12.763, 1.407], [9.364, 7.078, 8.829], [6.772, 4.535, 0.612], [8.24, 12.78, 2.844], [6.469, 6.472, 11.119], [5.934, 6.752, 7.134], [6.278, 3.109, 9.266], [4.703, 0.225, 2.398], [6.436, 9.655, 9.454], [11.787, 10.795, 9.871], [2.515, 0.367, 11.147], [1.918, 3.399, 1.488], [10.75, 12.251, 13.167], [8.599, 5.222, 5.606], [2.451, 2.673, 8.352], [10.387, 2.02, 4.385], [9.568, 6.953, 1.853], [12.194, 3.72, 7.317], [6.27, 9.915, 2.37], [3.398, 9.302, 7.224], [10.629, 11.855, 5.88], [2.086, 4.898, 5.802], [5.039, 4.833, 3.744], [7.586, 1.349, 6.168], [0.158, 3.471, 11.061], [5.333, 11.87, 5.458], [1.198, 6.562, 9.048]], "Si": [[2.225, 2.595, 10.633], [11.451, 1.944, 2.348], [8.188, 7.091, 6.854], [0.109, 3.221, 2.838], [6.107, 11.988, 3.342], [7.821, 8.045, 10.284]], "Te": [[4.196, 7.247, 0.763], [2.345, 10.011, 10.926], [12.287, 8.943, 4.223], [1.331, 12.208, 7.231], [6.633, 12.407, 12.426], [2.576, 9.811, 3.482], [8.969, 0.28, 9.723]]}}, "run_times": ["a learned potential's quench at 0.5 K/ps in LAMMPS, 4 melts to a run, 4 runs (399 to 401 atoms): 4,878 to 7,381 s each on 4 vCPUs (AMD EPYC, Intel Xeon).", "a learned potential's quench of 6 small cells in LAMMPS (81 atoms): 300 s on 4 vCPUs (AMD EPYC).", "r²SCAN-D3 relaxation, 6 runs (78 to 81 atoms): 165 to 368 s each on 16 vCPUs (AMD EPYC, Intel Xeon).", "r²SCAN-D3 single point, 6 runs (78 to 81 atoms): 8 to 49 s each on 16 vCPUs (AMD EPYC, Intel Xeon).", "HSE06 single point, 6 runs (78 to 81 atoms): 28 to 46 s each on 16 vCPUs (AMD EPYC, Intel Xeon)."]}